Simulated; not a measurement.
{"material": "C2/m CoGe(110) on P-31m InSiTe₃(0001)", "family": "metals on semiconductors and insulators", "design": {"substrate": "InSiTe3", "film": "CoGe", "fit": 1}, "method": "One abrupt interface between two stoichiometric slabs in vacuum, at 0 K, with the film strained to the substrate. Each crystal was relaxed beforehand in r²SCAN+rVV10 in VASP. The learned potential PET-MAD ranked its faces and endings, and with D3 chose the arrangement, and but for a ferromagnet set the film's thinning and inner displacements and each slab's far face, which DFT holds as they are. r²SCAN+rVV10 in our DFT code (PAW, 480 eV, dipole correction) relaxed up to 6 Å on each side of the interface, and the same atoms of each slab alone, for up to three pairs of endings. The values are those of the pair with the highest work of separation less what its two cuts cost in the potential. Band edges are those of the unstrained bulk crystals in HSE06, plus any spin–orbit shift from r²SCAN in VASP, lined up by the atoms' potentials in each slab's middle, and followed to the interface along any field there.", "check_against_measurements": {"summary": "The barriers were compared with published measurements on 249 pairs, whatever face was measured and with a pair's two barriers related by its measured gap, and were 0.45 eV off for electrons and 0.53 for holes (root mean square), with the largest misses on wide gaps. Their differences between two substrates under one metal beat predicting none, though for electrons only narrowly without the gaps of over 5 eV, but those between two metals on one substrate didn't: they were 0.44 eV off against 0.38, though 70% of those measured at 0.2 eV or more had the right sign. The works were compared with those of 62 pairs, mostly from liquid drops on ceramics or glass and then raised by 28% (the median by which the solid metals' calculated surface energies exceed their liquids' measured surface tensions), and were 0.76 J/m² too high on average, most of all on nitrides, SiC and diamond, and their differences were worse than predicting none (1.04 against 0.54 J/m²). The dipole is unchecked. Where two metals' barriers were calculated to differ by 0.65 eV or more, the measured difference was typically a third of that, so a ranking of metals is the calculation's, and may not hold in real contacts. The 25 electron barriers that were calculated at 0.6 eV or less, with 1.5 eV or more for holes, were 0.5 eV too low on average. About a fifth of the library was added after this comparison: most of its magnets, ordered alloys and semimetals, every crystal of over 24 atoms, and those with Pr, Nd or a noble gas. Eleven electron barriers with those metals, seven of them Cr's, were then 0.77 eV off, or 0.43 without Cr on BN, which was 2.2 eV too low. Three more were stopped unfinished.", "properties": {"electron barrier": {"bar": "missed, with an error in a change of substrate of 0.63 eV, against a bar of 0.40 and 1.31 for predicting no change", "least_change_taken_as_resolved": "0.65 eV"}, "hole barrier": {"bar": "missed, with an error in a change of substrate of 0.80 eV, against a bar of 0.40 and 1.71 for predicting no change", "least_change_taken_as_resolved": "0.8 eV"}}, "failed": {"a barrier's change between two metals on one substrate": "an error of 0.44 eV, against a bar of 0.40 and 0.38 for predicting no change", "work of separation": "an error in a change of 1.04 J/m², against a bar of 0.45 and 0.54 for predicting no change"}}, "known_limit": "Against measurements of liquid metals on crystals with a gap, this method's works of separation did worse than predicting no change. They are those of ideal, clean faces, and can be many times the measured ones, above all on diamond, SiC and nitrides. Where a line on other endings gives only their values, their warnings weren't printed. Such an ending may have a field, charge in its bands, next to no gap or rearranged atoms, as about half of those in a test of junctions did.", "warnings": ["Nothing tests whether the two crystals would react, or whether this interface could be grown. Other faces, endings or oxygen contents can give very different values."], "caution": "Some of these results are doubtful; see the notes after them.", "substrate": {"formula": "InSiTe3", "space_group": "P-31m", "lattice_lengths_A": [7.08, 7.08, 7.206], "face": "(0001)", "cells_in_the_ending": 1, "outer_planes_before_relaxing": "Te₃, Si at 0.7 Å, In₂ at 1.9 Å", "hse06_gap_eV": 0.87, "spin_orbit_coupling_included": true, "bare_ionisation_energy_eV": 5.44, "bare_electron_affinity_eV": 4.57}, "film": {"formula": "CoGe", "space_group": "C2/m", "lattice_lengths_A": [11.555, 3.704, 4.861], "face": "(110)", "cells_in_the_ending": 1, "outer_planes_before_relaxing": "CoGe, Co₂ at 0.7 Å, CoGe at 1.4 Å, Ge at 2.2 Å", "bare_work_function_eV": 4.91}, "fit": "3 cells of CoGe(110) on 2 of InSiTe₃(0001), with [1-12] along [11-20], in 86.8 Å² and 176 atoms; the film is strained by +3.1% and −3.6% in the plane and +0.7% along its normal", "values": {"electron_barrier_eV": 0.05, "hole_barrier_eV": 0.83, "work_of_separation_J_per_m2": 1.06, "shortest_distance_across_A": 2.19, "interface_dipole_eV": 0.29}, "standard_errors": {"electron_barrier_eV": 0.2, "hole_barrier_eV": 0.2}, "definitions": {"electron_barrier_eV": "The substrate's conduction edge less the Fermi level.", "hole_barrier_eV": "The Fermi level less the substrate's valence edge.", "work_of_separation_J_per_m2": "The energy to part the interface into two relaxed slabs, with the film still strained.", "shortest_distance_across_A": "The shortest distance between an atom of the substrate and one of the film.", "interface_dipole_eV": "How far joining raises the film's levels against the substrate's, from where a common vacuum level puts them.", "standard_errors": "Rough allowances for tied endings, a field in a slab or charge in r²SCAN's bands. They aren't statistical, and leave out the method's own error."}, "search": ["the learned potential PET-MAD, with D3's dispersion, relaxed 48 placings of 3 pairs of endings, and has a work of separation of 1.06 J/m² for this one", "InSiTe₃ ends, before relaxing and in one cell of its face, in Te₃, Si at 0.7 Å, In₂ at 1.9 Å", "CoGe ends, before relaxing and in one cell of its face, in CoGe, Co₂ at 0.7 Å, CoGe at 1.4 Å, Ge at 2.2 Å"], "other_endings": ["in the same DFT with CoGe ending in Ge, CoGe at 0.8 Å, Co₂ at 1.5 Å, CoGe at 2.2 Å, which ranks 0.36 J/m² behind: electron barrier 0.25 eV, hole barrier 0.62 eV, dipole +0.14 eV and work of separation 0.67 J/m²", "in the same DFT with CoGe ending in Ge, Ge at 0.5 Å, CoGe at 1.3 Å, Co₂ at 2.0 Å, which ranks 0.71 J/m² behind: electron barrier 0.15 eV, hole barrier 0.72 eV, dipole +0.23 eV and work of separation 0.35 J/m²"], "bonding": "shortest distance across 2.19 Å (Co–Si, the film's atom first); contacts within 1.17 times their covalent radii and 0.7 Å of both atoms' shortest: Co–Si 1.2 per nm² at 2.19 Å, Co–Te 12.7 per nm² at 2.44–2.61 Å, Ge–Te 2.3 per nm² at 2.87–2.88 Å", "structure": {"cell_A": [[7.08, 0.0, 0.0], [0.0, 12.263, 0.0], [0.0, 0.0, 53.76]], "symbols": "Te Te Te Si In In Si Te Te Te Te Te Te Si In In Si Te Te Te Te Te Te Si In In Si Te Te Te Te Te Te Si In In Si Te Te Te Te Te Te Si In In Si Te Te Te Te Te Te Si In In Si Te Te Te Te Te Te Si In In Si Te Te Te Te Te Te Si In In Si Te Te Te Ge Ge Co Ge Co Co Ge Co Ge Ge Co Ge Co Co Ge Co Ge Ge Co Ge Co Co Ge Co Ge Ge Co Ge Co Co Ge Co Ge Ge Co Ge Co Co Ge Co Ge Ge Co Ge Co Co Ge Co Ge Ge Co Ge Co Co Ge Co Ge Ge Co Ge Co Co Ge Co Ge Ge Co Ge Co Co Ge Co Ge Ge Co Ge Co Co Ge Co Ge Ge Co Ge Co Co Ge Co Ge Ge Co Ge Co Co Ge Co", "substrate_atoms": 80, "positions_from_the_learned_potential_A": [[4.74, 4.05, 6.63], [1.2, 2.07, 6.63], [1.14, 6.13, 6.63], [7.08, 12.26, 7.37], [0.0, 4.09, 8.52], [3.54, 2.05, 8.52], [0.0, 0.0, 9.67], [5.88, 2.08, 10.41], [2.34, 4.05, 10.41], [5.94, 6.13, 10.41], [4.74, 4.05, 13.82], [1.2, 2.08, 13.82], [1.14, 6.13, 13.82], [0.0, 0.0, 14.56], [0.0, 4.09, 15.72], [3.54, 2.04, 15.72], [0.0, 0.0, 16.88], [5.88, 2.08, 17.62], [2.34, 4.05, 17.62], [5.94, 6.13, 17.62], [4.74, 4.05, 21.03], [1.2, 2.08, 21.03], [1.14, 6.13, 21.03], [0.0, 0.0, 21.77], [0.0, 4.09, 22.93], [3.54, 2.04, 22.93], [0.0, 0.0, 24.08], [5.88, 2.08, 24.82], [2.34, 4.05, 24.82], [5.94, 6.13, 24.82], [4.65, 4.23, 28.15], [1.2, 1.99, 27.84], [1.32, 6.11, 28.48], [0.09, 0.01, 28.91], [7.02, 3.81, 29.74], [3.58, 2.01, 29.61], [0.21, 0.09, 31.23], [5.76, 1.95, 32.09], [2.23, 3.61, 31.68], [6.46, 5.44, 32.23], [1.2, 10.18, 6.63], [4.74, 8.2, 6.63], [4.68, 12.26, 6.63], [3.54, 6.13, 7.37], [3.54, 10.22, 8.52], [0.0, 8.18, 8.52], [3.54, 6.13, 9.67], [2.34, 8.21, 10.41], [5.88, 10.19, 10.41], [2.4, 12.26, 10.41], [1.2, 10.19, 13.82], [4.74, 8.21, 13.82], [4.68, 12.26, 13.82], [3.54, 6.13, 14.56], [3.54, 10.22, 15.72], [0.0, 8.18, 15.72], [3.54, 6.13, 16.88], [2.34, 8.21, 17.62], [5.88, 10.19, 17.62], [2.4, 12.26, 17.62], [1.2, 10.19, 21.03], [4.74, 8.21, 21.03], [4.68, 12.26, 21.03], [3.54, 6.13, 21.77], [3.54, 10.22, 22.93], [0.0, 8.18, 22.93], [3.54, 6.13, 24.08], [2.34, 8.21, 24.82], [5.88, 10.19, 24.82], [2.4, 12.26, 24.82], [1.2, 10.2, 28.01], [4.72, 7.98, 28.43], [4.81, 12.16, 28.05], [3.6, 6.05, 29.63], [3.5, 10.17, 29.91], [0.11, 8.33, 29.94], [3.33, 6.06, 32.04], [2.07, 8.37, 32.16], [5.95, 10.3, 31.77], [2.72, 0.11, 31.88], [2.53, 4.44, 47.13], [1.9, 7.15, 46.54], [4.25, 3.46, 45.75], [5.27, 5.59, 45.65], [4.05, 7.64, 45.16], [2.94, 5.59, 45.07], [0.62, 5.66, 44.4], [1.71, 7.76, 44.25], [3.45, 3.86, 43.56], [3.35, 6.68, 43.04], [5.1, 2.8, 42.21], [6.19, 4.9, 42.14], [5.06, 7.02, 41.52], [3.88, 4.98, 41.52], [1.56, 5.06, 40.87], [2.64, 7.16, 40.83], [4.46, 3.26, 40.0], [4.29, 6.06, 39.5], [1.39, 6.26, 38.72], [2.48, 8.37, 38.66], [6.05, 6.41, 38.0], [4.88, 4.33, 37.95], [2.55, 4.42, 37.34], [3.61, 6.54, 37.33], [0.82, 6.72, 36.52], [5.29, 5.42, 36.0], [2.43, 5.57, 35.18], [3.38, 7.71, 35.08], [7.04, 5.75, 34.6], [1.09, 7.79, 34.45], [3.68, 3.81, 34.16], [4.63, 5.94, 33.79], [4.89, 8.53, 47.13], [4.26, 11.23, 46.54], [6.61, 7.55, 45.75], [0.55, 9.68, 45.65], [6.41, 11.73, 45.16], [5.3, 9.67, 45.07], [2.98, 9.75, 44.4], [4.07, 11.85, 44.25], [5.81, 7.95, 43.56], [5.71, 10.77, 43.04], [0.38, 6.89, 42.21], [1.47, 8.99, 42.14], [0.34, 11.11, 41.52], [6.24, 9.06, 41.52], [3.92, 9.14, 40.87], [5.0, 11.25, 40.83], [6.82, 7.35, 40.0], [6.65, 10.15, 39.5], [3.76, 10.37, 38.64], [4.83, 0.19, 38.61], [1.34, 10.49, 38.01], [0.16, 8.43, 38.02], [4.91, 8.52, 37.33], [6.03, 10.61, 37.27], [3.03, 10.85, 36.42], [0.69, 9.47, 36.04], [4.61, 9.68, 35.2], [5.63, 11.83, 35.08], [2.28, 9.84, 34.4], [3.35, 11.98, 34.37], [5.85, 7.91, 34.16], [6.82, 10.0, 34.04], [0.17, 0.36, 47.13], [6.62, 3.06, 46.54], [1.89, 11.63, 45.75], [2.91, 1.5, 45.65], [1.69, 3.55, 45.16], [0.58, 1.5, 45.07], [5.34, 1.57, 44.4], [6.43, 3.68, 44.25], [1.09, 12.04, 43.56], [0.99, 2.59, 43.04], [2.74, 10.98, 42.21], [3.83, 0.81, 42.14], [2.7, 2.93, 41.52], [1.52, 0.89, 41.52], [6.28, 0.97, 40.87], [0.28, 3.07, 40.83], [2.1, 11.44, 40.0], [1.93, 1.97, 39.5], [6.1, 2.18, 38.67], [0.1, 4.28, 38.64], [3.69, 2.31, 37.97], [2.51, 0.27, 37.97], [0.18, 0.35, 37.32], [1.26, 2.45, 37.29], [5.5, 2.67, 36.41], [2.91, 1.4, 35.94], [0.02, 1.53, 35.14], [1.04, 3.65, 35.03], [4.7, 1.7, 34.46], [6.02, 3.64, 33.89], [1.05, 11.93, 34.21], [2.25, 1.98, 33.7]], "relaxed_positions_A": [[4.74, 4.05, 6.63], [1.2, 2.07, 6.63], [1.14, 6.13, 6.63], [7.08, 12.26, 7.37], [0.0, 4.09, 8.52], [3.54, 2.05, 8.52], [0.0, 0.0, 9.67], [5.88, 2.08, 10.41], [2.34, 4.05, 10.41], [5.94, 6.13, 10.41], [4.74, 4.05, 13.82], [1.2, 2.08, 13.82], [1.14, 6.13, 13.82], [0.0, 0.0, 14.56], [0.0, 4.09, 15.72], [3.54, 2.04, 15.72], [0.0, 0.0, 16.88], [5.88, 2.08, 17.62], [2.34, 4.05, 17.62], [5.94, 6.13, 17.62], [4.74, 4.05, 21.03], [1.2, 2.08, 21.03], [1.14, 6.13, 21.03], [0.0, 0.0, 21.77], [0.0, 4.09, 22.93], [3.54, 2.04, 22.93], [0.0, 0.0, 24.08], [5.88, 2.08, 24.82], [2.34, 4.05, 24.82], [5.94, 6.13, 24.82], [4.6, 4.29, 28.19], [1.15, 2.01, 27.89], [1.26, 6.17, 28.48], [0.03, 0.02, 28.93], [6.99, 3.88, 29.76], [3.56, 2.04, 29.64], [0.2, 0.01, 31.27], [5.78, 1.94, 32.13], [2.2, 3.64, 31.72], [6.44, 5.49, 32.25], [1.2, 10.18, 6.63], [4.74, 8.2, 6.63], [4.68, 12.26, 6.63], [3.54, 6.13, 7.37], [3.54, 10.22, 8.52], [0.0, 8.18, 8.52], [3.54, 6.13, 9.67], [2.34, 8.21, 10.41], [5.88, 10.19, 10.41], [2.4, 12.26, 10.41], [1.2, 10.19, 13.82], [4.74, 8.21, 13.82], [4.68, 12.26, 13.82], [3.54, 6.13, 14.56], [3.54, 10.22, 15.72], [0.0, 8.18, 15.72], [3.54, 6.13, 16.88], [2.34, 8.21, 17.62], [5.88, 10.19, 17.62], [2.4, 12.26, 17.62], [1.2, 10.19, 21.03], [4.74, 8.21, 21.03], [4.68, 12.26, 21.03], [3.54, 6.13, 21.77], [3.54, 10.22, 22.93], [0.0, 8.18, 22.93], [3.54, 6.13, 24.08], [2.34, 8.21, 24.82], [5.88, 10.19, 24.82], [2.4, 12.26, 24.82], [1.09, 10.21, 27.96], [4.66, 8.02, 28.38], [4.75, 12.21, 28.04], [3.54, 6.12, 29.64], [3.38, 10.21, 29.84], [0.02, 8.35, 29.98], [3.28, 6.11, 32.07], [1.98, 8.47, 32.26], [5.81, 10.3, 31.8], [2.78, 0.19, 31.94], [2.56, 4.42, 47.16], [1.93, 7.13, 46.57], [4.28, 3.44, 45.78], [5.3, 5.57, 45.69], [4.08, 7.62, 45.19], [2.98, 5.57, 45.1], [0.65, 5.64, 44.44], [1.75, 7.74, 44.29], [3.48, 3.84, 43.6], [3.38, 6.66, 43.08], [5.13, 2.78, 42.24], [6.23, 4.88, 42.18], [5.09, 7.0, 41.56], [3.91, 4.96, 41.56], [1.6, 5.04, 40.9], [2.67, 7.14, 40.87], [4.49, 3.24, 40.04], [4.32, 6.04, 39.53], [1.43, 6.25, 38.73], [2.51, 8.36, 38.7], [6.09, 6.37, 38.03], [4.89, 4.32, 37.98], [2.58, 4.4, 37.38], [3.66, 6.52, 37.36], [0.83, 6.69, 36.55], [5.28, 5.4, 36.02], [2.43, 5.56, 35.21], [3.4, 7.7, 35.12], [7.04, 5.71, 34.64], [1.1, 7.75, 34.5], [3.68, 3.79, 34.17], [4.61, 5.94, 33.81], [4.92, 8.51, 47.16], [4.29, 11.21, 46.57], [6.64, 7.53, 45.78], [0.58, 9.65, 45.69], [6.44, 11.71, 45.19], [5.34, 9.65, 45.1], [3.01, 9.73, 44.44], [4.11, 11.83, 44.29], [5.84, 7.93, 43.6], [5.74, 10.75, 43.08], [0.41, 6.87, 42.24], [1.51, 8.97, 42.18], [0.37, 11.09, 41.56], [6.27, 9.04, 41.56], [3.96, 9.12, 40.9], [5.03, 11.23, 40.87], [6.85, 7.33, 40.04], [6.68, 10.13, 39.53], [3.79, 10.36, 38.68], [4.86, 0.18, 38.65], [1.37, 10.46, 38.03], [0.19, 8.41, 38.03], [4.95, 8.5, 37.36], [6.05, 10.6, 37.3], [3.09, 10.81, 36.46], [0.68, 9.47, 36.04], [4.66, 9.66, 35.22], [5.67, 11.81, 35.13], [2.34, 9.8, 34.43], [3.38, 11.94, 34.41], [5.88, 7.88, 34.19], [6.89, 9.97, 33.97], [0.2, 0.34, 47.16], [6.65, 3.04, 46.57], [1.92, 11.61, 45.78], [2.94, 1.48, 45.69], [1.72, 3.53, 45.19], [0.62, 1.48, 45.1], [5.37, 1.55, 44.44], [6.47, 3.66, 44.29], [1.12, 12.02, 43.6], [1.02, 2.57, 43.08], [2.77, 10.96, 42.24], [3.87, 0.79, 42.18], [2.73, 2.91, 41.56], [1.55, 0.87, 41.56], [6.32, 0.95, 40.9], [0.31, 3.05, 40.87], [2.13, 11.42, 40.04], [1.96, 1.95, 39.53], [6.14, 2.17, 38.67], [0.13, 4.26, 38.68], [3.73, 2.28, 38.0], [2.54, 0.26, 37.99], [0.22, 0.32, 37.34], [1.31, 2.43, 37.32], [5.51, 2.66, 36.41], [2.93, 1.38, 35.94], [0.04, 1.5, 35.16], [1.06, 3.63, 35.1], [4.71, 1.67, 34.46], [6.03, 3.63, 33.97], [1.08, 11.92, 34.21], [2.26, 1.96, 33.72]], "largest_force_eV_per_A": 0.045}, "notes_on_the_results": {"warnings": ["The Fermi level has reached r²SCAN's own conduction band, whose carriers hold it back, so the barriers are less sure. The edges are read just behind the relaxed atoms."]}, "run_times": ["structure search with the learned potential PET-MAD and D3 (176 atoms): 667 s on 16 vCPUs (AMD EPYC).", "r²SCAN+rVV10 potentials and edges of a bulk crystal in our DFT code (10 atoms): 5 s on 16 vCPUs (AMD EPYC).", "HSE06 band edges of a bulk crystal in our DFT code (10 atoms): 15 s on 16 vCPUs (AMD EPYC).", "r²SCAN+rVV10 relaxation of a slab in our DFT code, 7 runs (80 to 176 atoms): 74 to 1,306 s each on 16 vCPUs (AMD EPYC, Intel Xeon).", "r²SCAN+rVV10 single point of a slab in our DFT code, 3 runs (176 atoms): 556 to 727 s each on 60 vCPUs (AMD EPYC).", "r²SCAN+rVV10 single point of a slab in our DFT code, 4 runs (80 to 96 atoms): 133 to 305 s each on 16 vCPUs (AMD EPYC)."]}